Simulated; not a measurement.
{"material": "I4/mmm Ba₂ZrO₄(001) on P-3m1 BaMg₂Bi₂(0001)", "family": "junctions of semiconductors and insulators", "design": {"substrate": "BaMg2Bi2", "film": "Ba2ZrO4", "fit": 1}, "method": "One abrupt interface between two stoichiometric slabs in vacuum, at 0 K, with the film strained to the substrate. Indices are on the axes of each space group's standard setting. Each crystal was relaxed beforehand in r²SCAN+rVV10 in VASP. The learned potential PET-MAD ranked its faces and endings, and with D3 chose the arrangement, and but for magnetic metals and some other magnets set the film's thinning and inner displacements and each slab's far face, which DFT holds as they are. r²SCAN+rVV10 in our DFT code (PAW, 480 eV, dipole correction) relaxed up to 6 Å on each side of the interface, and the same atoms of each slab alone, for up to three pairs of endings. The values are those of the pair with the highest work of separation less the cost of its two cuts, which is the potential's less what the bare slabs gain in DFT. Band edges are those of the unstrained bulk crystals in HSE06, plus any spin–orbit shift, lined up by the atoms' potentials in each slab's middle, and followed to the interface along any field there. The spin–orbit shifts of BaMg₂Bi₂ are HSE06's own, on that build. They're how far the whole zone's edges move, against the mean potential, when the coupling is turned on. The spin–orbit shifts of Ba₂ZrO₄ are from r²SCAN in VASP.", "check_against_measurements": {"summary": "The valence offsets were compared with published measurements on 103 pairs, whatever face was measured, and the conduction offsets on 40, many of them derived from measured gaps. They were 0.91 and 0.93 eV off (root mean square). Half of the valence offsets were within 0.38 eV, but 19 missed by over 1 eV, and the worst by 3.9 eV. Sorted afterwards, those with a face that is said to be made neutral by a partly filled plane, or with a warning of a field, did no better than predicting no change, and those with a gap of over 6 eV were about 1.2 eV off. The work and the dipole are unchecked. About a fifth of the library was added after this comparison: most of its magnets, ordered alloys and semimetals, every crystal of over 24 atoms, and those with Pr, Nd or a noble gas.", "properties": {"valence offset": {"bar": "missed, with a mean error in a change of 0.92 eV, against a bar of 0.35 and 1.76 for predicting no change", "least_change_taken_as_resolved": "0.95 eV"}, "conduction offset": {"bar": "missed, with a mean error in a change of 0.70 eV, against a bar of 0.35 and 1.42 for predicting no change", "least_change_taken_as_resolved": "0.95 eV"}}}, "known_limit": "Our DFT code often warns that a k-mesh, which is shifted off Γ, lacks the crystal's symmetry. For 107 bulk crystals with that warning, the HSE06 gaps were within 0.1 eV of VASP's. Its effect on the slabs is untested.", "warnings": ["Nothing tests how far the two crystals would react in time, or whether this interface could be grown. Other faces, endings or oxygen contents can give very different values."], "caution": "Some of these results are doubtful; see the notes after them.", "substrate": {"formula": "BaMg2Bi2", "space_group": "P-3m1", "lattice_lengths_A": [4.86, 4.86, 8.248], "face": "(0001)", "cells_in_the_ending": 1, "outer_planes_before_relaxing": "Mg, Bi at 0.9 Å", "on_the_relaxed_bare_face": "each element's outermost atom lies at a depth of 0.0 Å for Mg, 0.6 Å for Bi and 2.9 Å for Ba", "hse06_gap_eV": 0.49, "r2scan_rvv10_gap_without_spin_orbit_coupling_eV": 1.05, "spin_orbit_coupling_included": true, "bare_ionisation_energy_eV": 3.5, "bare_electron_affinity_eV": 3.02}, "film": {"formula": "Ba2ZrO4", "space_group": "I4/mmm", "lattice_lengths_A": [4.182, 4.182, 13.431], "face": "(001)", "cells_in_the_ending": 1, "outer_planes_before_relaxing": "BaO, ZrO₂ at 2.1 Å", "on_the_relaxed_bare_face": "each element's outermost atom lies at a depth of 0.0 Å for O, 0.0 Å for Ba and 2.1 Å for Zr", "note": "The lattice lengths are the unstrained crystal's, and the bare levels the strained film's.", "hse06_gap_eV": 4.61, "r2scan_rvv10_gap_without_spin_orbit_coupling_eV": 3.61, "spin_orbit_coupling_included": true, "bare_ionisation_energy_eV": 4.62, "bare_electron_affinity_eV": 0.02}, "fit": "6 cells of Ba₂ZrO₄(001) on 5 of BaMg₂Bi₂(0001), with [100] along [1-100], in 102.3 Å² and 201 atoms; the film is strained by +0.7% and −3.1% in the plane and +1.1% along its normal", "values": {"valence_offset_eV": -4.19, "conduction_offset_eV": -0.07, "work_of_separation_J_per_m2": 1.1, "shortest_distance_across_A": 1.97, "interface_dipole_eV": -3.07, "alignment": "between types I and II, as the two conduction edges are nearly level"}, "standard_errors": {}, "definitions": {"valence_offset_eV": "The film's valence edge less the substrate's.", "conduction_offset_eV": "The film's conduction edge less the substrate's.", "work_of_separation_J_per_m2": "The energy to part the interface into two relaxed slabs, with the film still strained.", "shortest_distance_across_A": "The shortest distance between an atom of the substrate and one of the film.", "interface_dipole_eV": "How far joining raises the film's levels against the substrate's, from where a common vacuum level puts them."}, "search": ["the learned potential PET-MAD, with D3's dispersion, relaxed 32 placings, and has a work of separation of 1.15 J/m² for this one", "BaMg₂Bi₂ ends, before relaxing and in one cell of its face, in Mg, Bi at 0.9 Å", "Ba₂ZrO₄ ends, before relaxing and in one cell of its face, in BaO, ZrO₂ at 2.1 Å"], "other_endings": [], "bonding": "shortest distance across 1.97 Å (O–Mg, the film's atom first); contacts within 1.17 times their covalent radii and 0.7 Å of both atoms' shortest: O–Mg 4.9 per nm² at 1.97–2.06 Å, Ba–Bi 5.9 per nm² at 3.45–3.62 Å", "structure": {"cell_A": [[0.0, 8.419, 0.0], [-12.151, -4.209, 0.0], [0.0, 0.0, 56.0]], "symbols": "Mg Bi Ba Bi Mg Mg Bi Ba Bi Mg Mg Bi Ba Bi Mg Mg Bi Ba Bi Mg Mg Bi Ba Bi Mg Mg Bi Ba Bi Mg Mg Bi Ba Bi Mg Mg Bi Ba Bi Mg Mg Bi Ba Bi Mg Mg Bi Ba Bi Mg Mg Bi Ba Bi Mg Mg Bi Ba Bi Mg Mg Bi Ba Bi Mg Mg Bi Ba Bi Mg Mg Bi Ba Bi Mg O Ba Zr O O Ba O O Ba Zr O O Ba O O Ba Zr O O Ba O O Ba Zr O O Ba O O Ba Zr O O Ba O O Ba Zr O O Ba O O Ba Zr O O Ba O O Ba Zr O O Ba O O Ba Zr O O Ba O O Ba Zr O O Ba O O Ba Zr O O Ba O O Ba Zr O O Ba O O Ba Zr O O Ba O O Ba Zr O O Ba O O Ba Zr O O Ba O O Ba Zr O O Ba O O Ba Zr O O Ba O O Ba Zr O O Ba O", "substrate_atoms": 75, "positions_from_the_learned_potential_A": [[-7.29, 1.41, 6.7], [-9.72, 2.81, 7.26], [-9.72, 0.0, 9.56], [-7.29, 1.4, 11.76], [-9.72, 2.81, 12.69], [-7.29, 1.4, 14.71], [-9.72, 2.81, 15.64], [-9.72, -0.0, 17.82], [-7.29, 1.4, 20.01], [-9.72, 2.81, 20.94], [-7.29, 1.4, 22.95], [-9.72, 2.81, 23.89], [-9.73, 0.08, 26.21], [-6.9, 1.39, 28.32], [-8.21, 3.53, 29.53], [-2.43, 1.41, 6.7], [-4.86, 2.81, 7.26], [-4.86, 0.0, 9.56], [-2.43, 1.4, 11.76], [-4.86, 2.81, 12.69], [-2.43, 1.4, 14.71], [-4.86, 2.81, 15.64], [-4.86, -0.0, 17.82], [-2.43, 1.4, 20.01], [-4.86, 2.81, 20.94], [-2.43, 1.4, 22.95], [-4.86, 2.81, 23.89], [-4.82, -0.02, 25.99], [-2.4, 1.42, 28.27], [-4.33, 3.11, 29.48], [-4.86, 5.61, 6.7], [-7.29, -1.4, 7.26], [-7.29, 4.21, 9.56], [-4.86, 5.61, 11.76], [-7.29, -1.4, 12.69], [-4.86, 5.61, 14.71], [-7.29, -1.4, 15.64], [-7.29, 4.21, 17.82], [-4.86, 5.61, 20.01], [-7.29, -1.4, 20.94], [-4.86, 5.61, 22.95], [-7.29, -1.4, 23.89], [-7.34, 4.19, 25.98], [-5.26, 5.6, 28.32], [-7.82, -1.1, 29.48], [-9.72, -2.8, 6.7], [-0.0, 2.81, 7.26], [-12.15, -4.21, 9.56], [-9.72, -2.81, 11.76], [0.0, 2.81, 12.69], [-9.72, -2.81, 14.71], [0.0, 2.81, 15.64], [0.0, 0.0, 17.82], [-9.72, -2.81, 20.01], [0.0, 2.81, 20.94], [-9.72, -2.81, 22.95], [0.0, 2.81, 23.89], [-12.15, 4.12, 26.23], [-9.75, -2.79, 28.27], [-12.14, -1.21, 29.38], [-0.0, 5.61, 6.7], [-2.43, 7.02, 7.26], [-2.43, 4.21, 9.56], [0.0, 5.61, 11.76], [-2.43, 7.02, 12.69], [0.0, 5.61, 14.71], [-2.43, 7.02, 15.64], [-2.43, 4.21, 17.82], [0.0, 5.61, 20.01], [-2.43, 7.02, 20.94], [0.0, 5.61, 22.95], [-2.43, 7.02, 23.89], [-2.43, 4.28, 26.21], [-0.0, 5.6, 28.36], [-3.89, -0.71, 29.53], [-12.15, 3.28, 49.3], [-2.01, 1.17, 49.2], [-12.14, 3.28, 47.22], [-2.02, 7.47, 47.2], [-12.14, -3.04, 47.22], [-2.02, 1.17, 45.19], [-12.14, 3.28, 45.06], [-2.01, 1.17, 42.56], [-12.14, 3.27, 42.44], [-2.01, 1.17, 40.43], [-12.14, -3.04, 40.43], [-2.01, 7.48, 40.43], [-12.14, 3.27, 38.42], [-2.01, 1.17, 38.3], [-12.14, 3.21, 35.85], [-2.01, 1.17, 35.7], [-12.14, 3.26, 33.7], [-2.02, 7.47, 33.78], [-12.15, -3.02, 33.78], [-1.94, 1.13, 31.72], [-0.0, 7.57, 31.7], [-12.15, -0.93, 49.3], [-2.01, 5.38, 49.2], [-12.14, -0.93, 47.22], [-2.02, 3.26, 47.2], [-12.14, 1.17, 47.22], [-2.02, 5.38, 45.19], [-12.14, -0.93, 45.06], [-2.01, 5.38, 42.56], [-12.14, -0.93, 42.44], [-2.01, 5.38, 40.43], [-12.14, 1.17, 40.43], [-2.01, 3.27, 40.43], [-12.14, -0.93, 38.42], [-2.01, 5.38, 38.3], [-0.0, 3.34, 35.73], [-2.01, 5.38, 35.68], [-12.14, -0.93, 33.64], [-2.01, 3.31, 33.48], [-12.14, 1.15, 33.57], [-1.92, 5.43, 31.5], [-12.14, -1.1, 31.42], [-4.05, -0.93, 49.3], [-6.06, 1.17, 49.2], [-4.04, -0.93, 47.22], [-6.07, -0.95, 47.2], [-4.04, 1.17, 47.22], [-6.07, 1.17, 45.19], [-4.04, -0.93, 45.06], [-6.06, 1.17, 42.56], [-4.04, -0.93, 42.44], [-6.06, 1.17, 40.43], [-4.04, 1.17, 40.43], [-6.06, -0.93, 40.43], [-4.04, -0.93, 38.42], [-6.06, 1.17, 38.3], [-4.11, -0.95, 35.76], [-6.07, 1.17, 35.68], [-4.03, -0.93, 33.68], [-6.06, -0.92, 33.6], [-4.03, 1.18, 33.67], [-6.1, 1.18, 31.74], [-3.92, -0.85, 31.49], [-4.05, 3.28, 49.3], [-6.06, 5.38, 49.2], [-4.04, 3.28, 47.22], [-6.07, 3.26, 47.2], [-4.04, 5.38, 47.22], [-6.07, 5.38, 45.19], [-4.04, 3.28, 45.06], [-6.06, 5.38, 42.56], [-4.04, 3.27, 42.44], [-6.06, 5.38, 40.43], [-4.04, 5.38, 40.43], [-6.06, 3.27, 40.43], [-4.04, 3.27, 38.42], [-6.06, 5.38, 38.3], [-4.01, 3.31, 35.72], [-6.07, 5.39, 35.68], [-4.03, 3.28, 33.63], [-6.07, 3.27, 33.62], [-4.05, 5.39, 33.59], [-6.03, 5.38, 31.75], [-4.18, 3.22, 31.45], [-8.1, -0.93, 49.3], [-10.11, 1.17, 49.2], [-8.09, -0.93, 47.22], [-10.12, -0.95, 47.2], [-8.09, 1.17, 47.22], [-10.12, 1.17, 45.19], [-8.09, -0.93, 45.06], [-10.11, 1.17, 42.56], [-8.09, -0.93, 42.44], [-10.11, 1.17, 40.43], [-8.09, 1.17, 40.43], [-10.11, -0.93, 40.43], [-8.09, -0.93, 38.42], [-10.11, 1.17, 38.3], [-8.11, -0.9, 35.72], [-10.12, 1.18, 35.68], [-8.11, -0.92, 33.62], [-10.12, -0.92, 33.51], [-8.1, 1.18, 33.58], [-10.22, 1.24, 31.49], [-7.97, -1.0, 31.45], [-8.1, 3.28, 49.3], [-10.11, -3.04, 49.2], [-8.09, 3.28, 47.22], [-10.12, 3.26, 47.2], [-8.09, 5.38, 47.22], [-10.12, -3.04, 45.19], [-8.09, 3.28, 45.06], [-10.11, -3.04, 42.56], [-8.09, 3.27, 42.44], [-10.11, -3.04, 40.43], [-8.09, 5.38, 40.43], [-10.11, 3.27, 40.43], [-8.09, 3.27, 38.42], [-10.11, -3.04, 38.3], [-8.05, 3.26, 35.76], [-10.12, -3.04, 35.69], [-8.11, 3.28, 33.68], [-10.11, 3.27, 33.75], [-8.1, 5.39, 33.68], [-10.2, -3.08, 31.72], [-8.19, 3.38, 31.49]], "relaxed_positions_A": [[-7.29, 1.41, 6.7], [-9.72, 2.81, 7.26], [-9.72, 0.0, 9.56], [-7.29, 1.4, 11.76], [-9.72, 2.81, 12.69], [-7.29, 1.4, 14.71], [-9.72, 2.81, 15.64], [-9.72, 0.0, 17.82], [-7.29, 1.4, 20.01], [-9.72, 2.81, 20.94], [-7.29, 1.4, 22.95], [-9.72, 2.81, 23.89], [-9.74, 0.07, 26.17], [-6.92, 1.39, 28.33], [-8.15, 3.56, 29.54], [-2.43, 1.41, 6.7], [-4.86, 2.81, 7.26], [-4.86, 0.0, 9.56], [-2.43, 1.4, 11.76], [-4.86, 2.81, 12.69], [-2.43, 1.4, 14.71], [-4.86, 2.81, 15.64], [-4.86, 0.0, 17.82], [-2.43, 1.4, 20.01], [-4.86, 2.81, 20.94], [-2.43, 1.4, 22.95], [-4.86, 2.81, 23.89], [-4.82, -0.0, 25.95], [-2.38, 1.42, 28.29], [-4.36, 3.09, 29.47], [-4.86, 5.61, 6.7], [-7.29, -1.4, 7.26], [-7.29, 4.21, 9.56], [-4.86, 5.61, 11.76], [-7.29, -1.4, 12.69], [-4.86, 5.61, 14.71], [-7.29, -1.4, 15.64], [-7.29, 4.21, 17.82], [-4.86, 5.61, 20.01], [-7.29, -1.4, 20.94], [-4.86, 5.61, 22.95], [-7.29, -1.4, 23.89], [-7.33, 4.2, 25.94], [-5.24, 5.6, 28.33], [-7.78, -1.12, 29.47], [-9.72, -2.8, 6.7], [-0.0, 2.81, 7.26], [-12.15, -4.21, 9.56], [-9.72, -2.81, 11.76], [0.0, 2.81, 12.69], [-9.72, -2.81, 14.71], [0.0, 2.81, 15.64], [0.0, 0.0, 17.82], [-9.72, -2.81, 20.01], [0.0, 2.81, 20.94], [-9.72, -2.81, 22.95], [0.0, 2.81, 23.89], [-12.15, 4.13, 26.17], [-9.77, -2.79, 28.29], [-12.14, -1.21, 29.37], [-0.0, 5.61, 6.7], [-2.43, 7.02, 7.26], [-2.43, 4.21, 9.56], [0.0, 5.61, 11.76], [-2.43, 7.02, 12.69], [0.0, 5.61, 14.71], [-2.43, 7.02, 15.64], [-2.43, 4.21, 17.82], [0.0, 5.61, 20.01], [-2.43, 7.02, 20.94], [0.0, 5.61, 22.95], [-2.43, 7.02, 23.89], [-2.41, 4.27, 26.17], [-0.01, 5.63, 28.36], [-3.96, -0.67, 29.53], [-12.15, 3.27, 49.29], [-2.01, 1.17, 49.19], [-12.14, 3.27, 47.21], [-2.02, 7.47, 47.2], [-12.14, -3.04, 47.22], [-2.02, 1.16, 45.18], [-12.14, 3.28, 45.05], [-2.01, 1.16, 42.56], [-12.14, 3.27, 42.43], [-2.01, 1.16, 40.42], [-12.14, -3.04, 40.42], [-2.01, 7.48, 40.42], [-12.14, 3.27, 38.41], [-2.01, 1.16, 38.29], [-12.14, 3.2, 35.86], [-2.01, 1.17, 35.66], [-12.14, 3.24, 33.7], [-2.02, 7.48, 33.78], [-12.15, -3.04, 33.77], [-1.93, 1.11, 31.7], [0.01, 7.54, 31.7], [-12.15, -0.94, 49.29], [-2.01, 5.38, 49.19], [-12.14, -0.94, 47.21], [-2.02, 3.26, 47.2], [-12.14, 1.16, 47.22], [-2.02, 5.37, 45.18], [-12.14, -0.93, 45.05], [-2.01, 5.37, 42.56], [-12.14, -0.94, 42.43], [-2.01, 5.37, 40.42], [-12.14, 1.16, 40.42], [-2.01, 3.27, 40.42], [-12.14, -0.94, 38.41], [-2.01, 5.37, 38.29], [0.01, 3.31, 35.74], [-2.01, 5.36, 35.65], [-12.14, -0.94, 33.62], [-2.01, 3.29, 33.51], [-12.14, 1.14, 33.59], [-1.91, 5.43, 31.42], [-12.14, -1.09, 31.42], [-4.05, -0.94, 49.29], [-6.06, 1.17, 49.19], [-4.04, -0.94, 47.21], [-6.07, -0.95, 47.2], [-4.04, 1.16, 47.22], [-6.07, 1.16, 45.18], [-4.04, -0.93, 45.05], [-6.06, 1.16, 42.56], [-4.04, -0.94, 42.43], [-6.07, 1.16, 40.42], [-4.04, 1.16, 40.42], [-6.06, -0.94, 40.42], [-4.04, -0.94, 38.41], [-6.06, 1.16, 38.29], [-4.09, -0.96, 35.78], [-6.07, 1.17, 35.65], [-4.02, -0.94, 33.67], [-6.06, -0.93, 33.63], [-4.03, 1.17, 33.68], [-6.11, 1.16, 31.73], [-3.94, -0.84, 31.5], [-4.05, 3.27, 49.29], [-6.06, 5.38, 49.19], [-4.04, 3.27, 47.21], [-6.07, 3.26, 47.2], [-4.04, 5.37, 47.22], [-6.07, 5.37, 45.18], [-4.04, 3.28, 45.05], [-6.06, 5.37, 42.56], [-4.04, 3.27, 42.43], [-6.07, 5.37, 40.42], [-4.04, 5.37, 40.42], [-6.06, 3.27, 40.42], [-4.04, 3.27, 38.41], [-6.06, 5.37, 38.29], [-4.01, 3.3, 35.73], [-6.06, 5.38, 35.65], [-4.03, 3.27, 33.61], [-6.07, 3.27, 33.64], [-4.04, 5.38, 33.59], [-6.02, 5.38, 31.73], [-4.2, 3.2, 31.46], [-8.1, -0.94, 49.29], [-10.11, 1.17, 49.19], [-8.09, -0.94, 47.21], [-10.12, -0.95, 47.2], [-8.09, 1.16, 47.22], [-10.12, 1.16, 45.18], [-8.09, -0.93, 45.05], [-10.12, 1.16, 42.56], [-8.09, -0.94, 42.43], [-10.12, 1.16, 40.42], [-8.09, 1.16, 40.42], [-10.12, -0.94, 40.42], [-8.09, -0.94, 38.41], [-10.12, 1.16, 38.29], [-8.12, -0.91, 35.73], [-10.12, 1.16, 35.64], [-8.1, -0.94, 33.61], [-10.12, -0.93, 33.52], [-8.09, 1.17, 33.59], [-10.22, 1.23, 31.41], [-7.94, -1.01, 31.46], [-8.1, 3.27, 49.29], [-10.11, -3.04, 49.19], [-8.09, 3.27, 47.21], [-10.12, 3.26, 47.2], [-8.09, 5.37, 47.22], [-10.12, -3.04, 45.18], [-8.09, 3.28, 45.05], [-10.12, -3.05, 42.56], [-8.09, 3.27, 42.43], [-10.12, -3.04, 40.42], [-8.09, 5.37, 40.42], [-10.12, 3.27, 40.42], [-8.09, 3.27, 38.41], [-10.12, -3.04, 38.29], [-8.04, 3.25, 35.78], [-10.12, -3.04, 35.66], [-8.11, 3.27, 33.67], [-10.11, 3.28, 33.77], [-8.1, 5.38, 33.69], [-10.2, -3.1, 31.7], [-8.18, 3.39, 31.5]], "largest_force_eV_per_A": 0.015}, "notes_on_the_results": {"warnings": ["The joined cell has rearranged, moving an atom of Mg in BaMg₂Bi₂ by 1.8 Å, and another search could end elsewhere.", "The crystals have begun to react or mix, and the values include that. These atoms have lost at least half of their shortest bonds to their own crystal, and are bonded to the other: 1 Bi of BaMg₂Bi₂ (from Mg to Ba).", "The comparison with measurements had no search of the whole zone, and took every spin–orbit shift from r²SCAN, so it doesn't test how the edges of BaMg₂Bi₂ are found here."]}, "run_times": ["structure search with the learned potential PET-MAD and D3 (201 atoms): 551 s on 16 vCPUs (AMD EPYC).", "r²SCAN+rVV10 potentials and edges of a bulk crystal in our DFT code, 2 runs (5 to 7 atoms): 4 to 8 s each on 16 vCPUs (AMD EPYC).", "HSE06 band edges of a bulk crystal in our DFT code, 2 runs (5 to 7 atoms): 9 s each on 16 vCPUs (AMD EPYC).", "r²SCAN+rVV10 relaxation of a slab in our DFT code (201 atoms): 2,679 s on 16 vCPUs (Intel Xeon).", "r²SCAN+rVV10 single point of a slab in our DFT code, 3 runs (75 to 201 atoms): 45 to 445 s each on 16 vCPUs (AMD EPYC).", "r²SCAN+rVV10 relaxation of a slab in our DFT code, 2 runs (75 to 126 atoms): 66 to 151 s each on 16 vCPUs (AMD EPYC, Intel Xeon).", "HSE06 band edges of BaMg₂Bi₂, at listed points and over the zone, in our DFT code (5 atoms): 14 s on 16 vCPUs (Intel Xeon).", "HSE06 band edges of BaMg₂Bi₂ over the zone, without and with spin–orbit coupling, each started from r²SCAN, in our DFT code (5 atoms): 392 s on 16 vCPUs (Intel Xeon).", "HSE06 band edges of Ba₂ZrO₄, at listed points and over the zone, in our DFT code (7 atoms): 14 s on 16 vCPUs (AMD EPYC)."]}